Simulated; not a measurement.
{"property": "segregation of a dopant, solute or vacancy to a planar fault", "host": "Mo", "host_structure": "bcc", "fault": "top of the slip by 1/2[1 -1 1] on (1 1 0)", "guest": "Ni on a site of Mo", "series": ["Guests on sites of Mo at the top of the slip by 1/2[1 -1 1] on (1 1 0) in bcc Mo"], "definition": "A segregation energy is that of the cell with the guest at a site, less that with it at the reference, 10.1 Å from the fault's middle. A negative one means that the fault binds the guest. The crystal has slipped by 0.50 of the vector, where its energy is highest, so a negative one lowers the barrier to slip.", "method": "r²SCAN, with plane waves and PAW, in a fixed periodic cell of 120 sites, in which the faults lie 22 Å apart and the guest 8.9 Å from its images. The learned potential PET-MAD, which knows no charge, relaxed 15 starts, with the guest or its neighbours pushed off each site. r²SCAN relaxed every atom, from each ideal site, keeping each start's symmetry, with each atomic plane's centre held sideways. The plane waves faded out smoothly about a cutoff of 480 eV, with Gaussian smearing of 0.2 eV, and energies are taken to zero width. It was relaxed on 4×3×1 k-points, and its energy is on 7×6×2 (generalised). The DFT code's search for lower electronic states ran on each final structure, on the coarser mesh, and included magnetic ones. PBEsol and RPBE repeated the main sites as single points on r²SCAN's structures, at 360 and 360 eV. The structures were scaled by 0.993 for PBEsol and 1.008 for RPBE, which brings the pure host to that functional's own volume. There is no spin–orbit coupling, and no vibration or temperature. Neighbours are listed out to 3.33 Å, or to 1.22 times the nearest one's distance if that is more.", "known_errors": "These segregation energies haven't been checked against measurements. Wider or longer cells, or denser k-meshes, moved the energies of ten substitutional solutes in nonmagnetic elemental metals by 0.005 eV (5%) on average, and at most by 0.02. Larger cells weren't tried in compounds. A search with three times the starts and no symmetry changed one of 13 cases drawn at random, none of them an interstitial, by over 0.01 eV. That was Ni in TiN, by 0.06, which can leave its site in several directions. A metal's expansion is an estimate, corrected by the finer mesh's stress and a guessed stiffness, and can differ by 0.05 Å from its relaxed structure's.", "segregation_energy_on_the_site_nearest_the_fault's_middle_eV": {"r2SCAN": -0.826, "PBEsol": -0.777, "RPBE": -0.736}, "agreement": "The methods agree on the sign. They span 0.09, or 12% of their mean size.", "sites": [{"height_ang": -1.21, "segregation_energy_eV": {"r2SCAN": -0.826, "PBEsol": -0.777, "RPBE": -0.736}, "r2SCAN": {"without_the_guest": {"neighbours_ang": "2 Mo at 2.723, 4 Mo at 2.729, 2 Mo at 2.787, 2 Mo at 3.145, 2 Mo at 3.151", "bader_charge_e": -0.01}, "neighbours_ang": "2 Mo at 2.604, 1 Mo at 2.718, 1 Mo at 2.723, 1 Mo at 2.729, 1 Mo at 2.734, 1 Mo at 2.779, 1 Mo at 2.787, 2 Mo at 2.985, 2 Mo at 3.054", "move_off_the_site_ang": 0.15, "bader_charge_e": -0.53, "segregation_on_the_coarser_mesh_eV": -0.833}}, {"height_ang": -3.44, "segregation_energy_eV": {"r2SCAN": -0.138, "PBEsol": -0.105, "RPBE": -0.107}, "r2SCAN": {"without_the_guest": {"neighbours_ang": "4 Mo at 2.723, 4 Mo at 2.729, 4 Mo at 3.146, 2 Mo at 3.151", "bader_charge_e": 0.0}, "neighbours_ang": "3 Mo at 2.730, 3 Mo at 2.737, 2 Mo at 2.741, 2 Mo at 3.039, 2 Mo at 3.094, 2 Mo at 3.104", "move_off_the_site_ang": 0.0, "bader_charge_e": -0.46, "segregation_on_the_coarser_mesh_eV": -0.141}}, {"height_ang": -5.66, "segregation_energy_eV": {"r2SCAN": 0.039}, "r2SCAN": {"without_the_guest": {"neighbours_ang": "2 Mo at 2.723, 6 Mo at 2.729, 2 Mo at 3.146, 4 Mo at 3.152", "bader_charge_e": 0.0}, "neighbours_ang": "2 Mo at 2.724, 3 Mo at 2.735, 3 Mo at 2.739, 2 Mo at 3.083, 2 Mo at 3.091, 2 Mo at 3.104", "move_off_the_site_ang": 0.02, "bader_charge_e": -0.45, "segregation_on_the_coarser_mesh_eV": 0.036}}, {"height_ang": -7.89, "segregation_energy_eV": {"r2SCAN": 0.013}, "r2SCAN": {"without_the_guest": {"neighbours_ang": "8 Mo at 2.729, 6 Mo at 3.151", "bader_charge_e": 0.0}, "neighbours_ang": "2 Mo at 2.727, 3 Mo at 2.734, 2 Mo at 2.741, 1 Mo at 2.744, 2 Mo at 3.084, 2 Mo at 3.096, 2 Mo at 3.101", "move_off_the_site_ang": 0.01, "bader_charge_e": -0.45, "segregation_on_the_coarser_mesh_eV": 0.002}}, {"height_ang": -10.11, "role": "the reference", "stands_at_eV": 0.0, "r2SCAN": {"without_the_guest": {"neighbours_ang": "8 Mo at 2.729, 6 Mo at 3.151", "bader_charge_e": 0.0}, "neighbours_ang": "6 Mo at 2.734, 2 Mo at 2.739, 4 Mo at 3.091, 2 Mo at 3.100", "move_off_the_site_ang": 0.0, "bader_charge_e": -0.45}}], "change_in_the_fault's_energy_for_each_percent_of_those_sites_mJ_per_m2": {"about": "It's an estimate for dilute guests spread at random, with no segregation. One part sums the energies on the 6 atomic planes of Mo nearest the fault, and is uncertain by about 1.8, from the reference alone. The other is from the fault's own stress, as each per cent changes the lattice by −0.088%, taken as alike along all axes.", "r2SCAN": -44.1, "its_parts": {"from_the_sites": -42.2, "from_the_lattice": -1.9}}, "relaxation_volume_at_the_reference_from_the_cell's_pressure_r2SCAN_ang3": -4.1, "clean_fault_r2SCAN": {"energy_mJ_per_m2": 1555, "expansion_along_the_normal_ang": 0.18, "volume_for_each_site_ang3": 15.77}, "perfect_crystal_r2SCAN": {"space_group": "Im-3m (229)", "unstrained_cell_to_which_the_indices_refer": {"a_ang": 3.151, "b_ang": 3.151, "c_ang": 3.151, "alpha": 90.0, "beta": 90.0, "gamma": 90.0}, "bulk_modulus_at_fixed_shape_and_sites_GPa": 272}, "structures_r2SCAN": {"about": "The atoms are those nearest the guest, in Å from it, with z along the fault's normal.", "cell_ang": [[7.277, -5.145, 0.0], [1.819, 10.291, 0.0], [0.455, -1.286, 22.457]], "at_a_height_of_-1.21_ang": ["Ni 0.000 0.000 0.000", "Mo -0.925 -1.294 -2.062", "Mo 0.919 1.297 -2.062", "Mo -0.920 2.552 0.178", "Mo 0.916 -2.558 0.174", "Mo 2.723 -0.015 0.187", "Mo -2.727 0.015 0.187", "Mo 1.334 -0.018 2.438", "Mo -1.343 0.026 2.442", "Mo 1.780 -1.261 -2.035", "Mo -1.783 1.263 -2.036", "Mo -1.767 -2.485 0.154", "Mo 1.762 2.492 0.152", "Mo -0.472 -2.612 2.607", "Mo 0.467 2.618 2.606", "Mo 2.265 -2.536 2.557", "Mo -2.269 2.542 2.565", "Mo -0.001 0.002 -4.286", "Mo -0.001 -3.854 -2.054", "Mo -0.005 3.857 -2.054", "Mo 3.638 1.282 -2.057", "Mo -3.644 -1.279 -2.057", "Mo 3.639 -2.567 0.127", "Mo 3.178 2.569 2.565", "Mo -3.180 -2.573 2.567", "Mo 4.088 0.012 2.581", "Mo 0.447 -1.273 4.759", "Mo -0.452 1.274 4.760"], "at_the_reference": ["Ni 0.000 0.000 0.000", "Mo 0.912 1.290 2.229", "Mo 0.913 1.290 -2.230", "Mo -0.916 2.575 0.003", "Mo 0.913 -2.578 0.002", "Mo -0.915 -1.292 2.231", "Mo -0.917 -1.295 -2.228", "Mo 2.737 -0.005 0.000", "Mo -2.741 0.001 0.003", "Mo -1.786 1.261 -2.182", "Mo 1.785 -1.264 -2.182", "Mo -1.786 1.261 2.186", "Mo 1.784 -1.265 2.186", "Mo 1.789 2.529 0.002", "Mo -1.791 -2.533 0.002", "Mo -0.001 -0.002 -4.443", "Mo -0.003 3.855 -2.220", "Mo 3.636 1.282 -2.221", "Mo -0.002 -0.002 4.451", "Mo 3.636 1.282 2.224", "Mo -0.003 3.855 2.224", "Mo -3.638 -1.285 -2.221", "Mo 0.001 -3.858 -2.221", "Mo 0.001 -3.858 2.223", "Mo -3.639 -1.285 2.224", "Mo 3.637 -2.574 0.003"]}, "run_times": ["r²SCAN relaxation of the perfect crystal, in the DFT code (1 atoms): 13 s on 8 vCPUs (AMD EPYC).", "r²SCAN single points of the perfect crystal, in the DFT code (10 atoms): 82 s on 8 vCPUs (AMD EPYC).", "r²SCAN relaxations and single points along a slip, in the DFT code (10 atoms): 1,217 s on 16 vCPUs (AMD EPYC).", "a search of a guest's sites and forms on the learned potential PET-MAD (120 atoms): 49 s on 16 vCPUs (AMD EPYC).", "r²SCAN runs of the wide cell without a guest, in the DFT code, 2 runs (120 atoms): 430 to 1,211 s each on 16 vCPUs (AMD EPYC, Intel Xeon).", "r²SCAN relaxation and single point of a guest at one site, in the DFT code, 5 runs (120 atoms): 2,722 to 3,376 s each on 16 vCPUs (AMD EPYC, Intel Xeon).", "PBEsol search for the perfect crystal's volume, in the DFT code (1 atoms): 5 s on 8 vCPUs (AMD EPYC).", "PBEsol single points on r²SCAN's structures, in the DFT code, 3 runs (120 atoms): 896 to 972 s each on 16 vCPUs (AMD EPYC).", "RPBE search for the perfect crystal's volume, in the DFT code (1 atoms): 6 s on 8 vCPUs (AMD EPYC).", "RPBE single points on r²SCAN's structures, in the DFT code, 3 runs (120 atoms): 941 to 1,224 s each on 16 vCPUs (AMD EPYC)."]}